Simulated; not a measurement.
{"formula": "Lu4Hf3O12", "space_group": "P-1", "property": "infrared spectrum", "method": {"name": "r²SCAN, from the harmonic vibrations at Γ and the Born charges", "program": "dft", "known_error": "In our tests of r²SCAN on 200 measured infrared and Raman lines of 41 crystals, half of the frequencies were within 1.6% and nine in ten within 7%, soft ones worst, but no intensity was compared with a measurement."}, "notes": ["By symmetry, the optical modes are 27Ag, seen in Raman spectra alone; and 27Au, seen in infrared spectra alone.", "Only a few kinds of bond are examined in naming a mode's motion, so it may also stretch others.", "The lines are at their harmonic, transverse frequencies. Stability away from Γ wasn't calculated. Intensities are areas, averaged over directions and for a mole of the formula as it's written. A relative one has the largest as 100, and is null where symmetry forbids the line. Only the main shares of the kinetic energy are given.", "The values leave out spin–orbit coupling.", "The remaining notes are on the crystal's structure and ground state.", "The gap in r²SCAN is typically 20 to 30% too narrow, by our tests.", "With spin–orbit coupling a gap in r²SCAN is usually too narrow, so it needn't be nearer the real one than the gap without."], "values": {"infrared_active_lines": 27, "strongest_line_cm-1": 353, "its_intensity_km_per_mol": 3015, "total_intensity_km_per_mol": 16916, "highest_polar_longitudinal_frequency_cm-1": 716, "lines": [{"frequency_cm-1": 93, "symmetry": "Ag", "relative_intensity": null, "raman_active": true, "kinetic_energy": "Hf 52%, Lu 41%"}, {"frequency_cm-1": 95, "symmetry": "Au", "relative_intensity": 0, "raman_active": false, "kinetic_energy": "Lu 50%, Hf 40%"}, {"frequency_cm-1": 102, "symmetry": "Ag", "relative_intensity": null, "raman_active": true, "kinetic_energy": "Lu 92%"}, {"frequency_cm-1": 107, "symmetry": "Au", "relative_intensity": 4, "raman_active": false, "kinetic_energy": "Lu 59%, Hf 24%, O 17%"}, {"frequency_cm-1": 111, "symmetry": "Au", "relative_intensity": 0, "raman_active": false, "kinetic_energy": "Lu 55%, Hf 43%"}, {"frequency_cm-1": 113, "symmetry": "Ag", "relative_intensity": null, "raman_active": true, "kinetic_energy": "Lu 80%, Hf 17%"}, {"frequency_cm-1": 120, "symmetry": "Ag", "relative_intensity": null, "raman_active": true, "kinetic_energy": "Lu 74%, Hf 23%"}, {"frequency_cm-1": 132, "symmetry": "Au", "relative_intensity": 4, "raman_active": false, "kinetic_energy": "Lu 39%, O 30%, Hf 30%"}, {"frequency_cm-1": 139, "symmetry": "Au", "relative_intensity": 2, "raman_active": false, "kinetic_energy": "Hf 71%, Lu 22%"}, {"frequency_cm-1": 145, "symmetry": "Ag", "relative_intensity": null, "raman_active": true, "kinetic_energy": "Lu 74%, Hf 22%"}, {"frequency_cm-1": 150, "symmetry": "Ag", "relative_intensity": null, "raman_active": true, "kinetic_energy": "Lu 53%, Hf 42%"}, {"frequency_cm-1": 159, "symmetry": "Ag", "relative_intensity": null, "raman_active": true, "kinetic_energy": "Lu 67%, Hf 27%"}, {"frequency_cm-1": 159, "symmetry": "Au", "relative_intensity": 6, "raman_active": false, "kinetic_energy": "Hf 48%, Lu 43%"}, {"frequency_cm-1": 168, "symmetry": "Au", "relative_intensity": 4, "raman_active": false, "kinetic_energy": "Lu 48%, Hf 42%"}, {"frequency_cm-1": 178, "symmetry": "Au", "relative_intensity": 10, "raman_active": false, "kinetic_energy": "Lu 46%, O 28%, Hf 26%"}, {"frequency_cm-1": 192, "symmetry": "Ag", "relative_intensity": null, "raman_active": true, "kinetic_energy": "Lu 61%, Hf 29%"}, {"frequency_cm-1": 196, "symmetry": "Au", "relative_intensity": 10, "raman_active": false, "kinetic_energy": "Lu 43%, Hf 35%, O 22%"}, {"frequency_cm-1": 205, "symmetry": "Ag", "relative_intensity": null, "raman_active": true, "kinetic_energy": "Hf 54%, Lu 36%"}, {"frequency_cm-1": 229, "symmetry": "Au", "relative_intensity": 14, "raman_active": false, "kinetic_energy": "Hf 59%, O 29%"}, {"frequency_cm-1": 251, "symmetry": "Au", "relative_intensity": 35, "raman_active": false, "kinetic_energy": "O 70%, Hf 17%", "motion": "stretches Lu–O"}, {"frequency_cm-1": 263, "symmetry": "Au", "relative_intensity": 77, "raman_active": false, "kinetic_energy": "O 78%, Hf 18%", "motion": "stretches Lu–O"}, {"frequency_cm-1": 286, "symmetry": "Ag", "relative_intensity": null, "raman_active": true, "kinetic_energy": "O 90%", "motion": "stretches Lu–O"}, {"frequency_cm-1": 295, "symmetry": "Ag", "relative_intensity": null, "raman_active": true, "kinetic_energy": "O 92%", "motion": "stretches Lu–O"}, {"frequency_cm-1": 310, "symmetry": "Ag", "relative_intensity": null, "raman_active": true, "kinetic_energy": "O 92%"}, {"frequency_cm-1": 333, "symmetry": "Ag", "relative_intensity": null, "raman_active": true, "kinetic_energy": "O 96%", "motion": "stretches Lu–O"}, {"frequency_cm-1": 333, "symmetry": "Au", "relative_intensity": 58, "raman_active": false, "kinetic_energy": "O 93%", "motion": "stretches Lu–O"}, {"frequency_cm-1": 345, "symmetry": "Au", "relative_intensity": 44, "raman_active": false, "kinetic_energy": "O 95%", "motion": "stretches Lu–O"}, {"frequency_cm-1": 350, "symmetry": "Ag", "relative_intensity": null, "raman_active": true, "kinetic_energy": "O 97%", "motion": "stretches Lu–O"}, {"frequency_cm-1": 353, "symmetry": "Au", "relative_intensity": 100, "raman_active": false, "kinetic_energy": "O 90%", "motion": "stretches Lu–O and Hf–O"}, {"frequency_cm-1": 364, "symmetry": "Au", "relative_intensity": 28, "raman_active": false, "kinetic_energy": "O 95%", "motion": "stretches Lu–O"}, {"frequency_cm-1": 380, "symmetry": "Au", "relative_intensity": 53, "raman_active": false, "kinetic_energy": "O 93%", "motion": "stretches Lu–O"}, {"frequency_cm-1": 384, "symmetry": "Ag", "relative_intensity": null, "raman_active": true, "kinetic_energy": "O 98%", "motion": "stretches Lu–O"}, {"frequency_cm-1": 396, "symmetry": "Au", "relative_intensity": 12, "raman_active": false, "kinetic_energy": "O 96%", "motion": "stretches Hf–O and Lu–O"}, {"frequency_cm-1": 398, "symmetry": "Ag", "relative_intensity": null, "raman_active": true, "kinetic_energy": "O 96%", "motion": "stretches Hf–O and Lu–O"}, {"frequency_cm-1": 416, "symmetry": "Au", "relative_intensity": 17, "raman_active": false, "kinetic_energy": "O 98%", "motion": "stretches Lu–O"}, {"frequency_cm-1": 420, "symmetry": "Ag", "relative_intensity": null, "raman_active": true, "kinetic_energy": "O 98%", "motion": "stretches Lu–O"}, {"frequency_cm-1": 435, "symmetry": "Au", "relative_intensity": 6, "raman_active": false, "kinetic_energy": "O 98%", "motion": "stretches Hf–O and Lu–O"}, {"frequency_cm-1": 439, "symmetry": "Au", "relative_intensity": 20, "raman_active": false, "kinetic_energy": "O 97%", "motion": "stretches Hf–O and Lu–O"}, {"frequency_cm-1": 441, "symmetry": "Ag", "relative_intensity": null, "raman_active": true, "kinetic_energy": "O 99%", "motion": "stretches Lu–O"}, {"frequency_cm-1": 457, "symmetry": "Ag", "relative_intensity": null, "raman_active": true, "kinetic_energy": "O 99%", "motion": "stretches Lu–O"}, {"frequency_cm-1": 486, "symmetry": "Ag", "relative_intensity": null, "raman_active": true, "kinetic_energy": "O 97%"}, {"frequency_cm-1": 505, "symmetry": "Ag", "relative_intensity": null, "raman_active": true, "kinetic_energy": "O 99%", "motion": "stretches Lu–O and Hf–O"}, {"frequency_cm-1": 517, "symmetry": "Au", "relative_intensity": 7, "raman_active": false, "kinetic_energy": "O 99%", "motion": "stretches Hf–O and Lu–O"}, {"frequency_cm-1": 535, "symmetry": "Ag", "relative_intensity": null, "raman_active": true, "kinetic_energy": "O 99%", "motion": "stretches Hf–O"}, {"frequency_cm-1": 539, "symmetry": "Au", "relative_intensity": 18, "raman_active": false, "kinetic_energy": "O 99%", "motion": "stretches Lu–O and Hf–O"}, {"frequency_cm-1": 550, "symmetry": "Ag", "relative_intensity": null, "raman_active": true, "kinetic_energy": "O 99%", "motion": "stretches Lu–O and Hf–O"}, {"frequency_cm-1": 556, "symmetry": "Au", "relative_intensity": 5, "raman_active": false, "kinetic_energy": "O 99%", "motion": "stretches Hf–O and Lu–O"}, {"frequency_cm-1": 587, "symmetry": "Au", "relative_intensity": 6, "raman_active": false, "kinetic_energy": "O 99%", "motion": "stretches Lu–O and Hf–O"}, {"frequency_cm-1": 594, "symmetry": "Au", "relative_intensity": 10, "raman_active": false, "kinetic_energy": "O 99%", "motion": "stretches Lu–O"}, {"frequency_cm-1": 595, "symmetry": "Ag", "relative_intensity": null, "raman_active": true, "kinetic_energy": "O 100%", "motion": "stretches Hf–O"}, {"frequency_cm-1": 644, "symmetry": "Ag", "relative_intensity": null, "raman_active": true, "kinetic_energy": "O 99%", "motion": "stretches Lu–O"}, {"frequency_cm-1": 677, "symmetry": "Au", "relative_intensity": 10, "raman_active": false, "kinetic_energy": "O 99%", "motion": "stretches Hf–O"}, {"frequency_cm-1": 694, "symmetry": "Ag", "relative_intensity": null, "raman_active": true, "kinetic_energy": "O 99%", "motion": "stretches Hf–O and Lu–O"}, {"frequency_cm-1": 742, "symmetry": "Ag", "relative_intensity": null, "raman_active": true, "kinetic_energy": "O 99%", "motion": "stretches Hf–O"}]}, "structure": {"cell": {"a": 6.237, "b": 6.259, "c": 6.438, "alpha": 99.86, "beta": 98.75, "gamma": 99.48}, "sites": [["Lu", "2i", 0.3063, 0.1349, 0.6112], ["Lu", "2i", 0.3882, 0.6986, 0.8662], ["Hf", "1a", 0, 0, 0], ["Hf", "2i", 0.1509, 0.6039, 0.3291], ["O", "2i", 0.0284, 0.6771, 0.8864], ["O", "2i", 0.0822, 0.9185, 0.3075], ["O", "2i", 0.1721, 0.4267, 0.5736], ["O", "2i", 0.3157, 0.0699, 0.941], ["O", "2i", 0.4142, 0.5812, 0.1787], ["O", "2i", 0.4149, 0.8116, 0.5681]], "relaxed_in": "r²SCAN", "starting_structure": "a guess, made by putting other elements into another crystal's structure, and relaxing or resizing it with learned potentials"}, "ground_state": {"method": "r²SCAN", "program": "dft", "energy_above_hull_meV_per_atom": 0, "magnetic_order": "none"}, "notes_on_the_results": {"notes": ["The Born charges, as means over directions and each element's atoms, are 3.73 for Lu, 5.08 for Hf and −2.51 for O. A line's dipole needn't follow from the mean Born charges, since their principal values run from −3.83 to −1.65 for O."]}, "run_times": {"this_property": ["r²SCAN DFPT Γ-point phonons, permittivity and Born charges with their ground state (19 atoms, 48 k-points, further k-points of its own for the field's response): 81 s on 16 vCPUs (AMD EPYC)."]}}